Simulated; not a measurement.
{"material": "F-43m CdTe(100) on P2₁/c HfO₂(11-1)", "family": "junctions of semiconductors and insulators", "design": {"substrate": "HfO2", "film": "CdTe", "fit": 1}, "method": "One abrupt interface between two stoichiometric slabs in vacuum, at 0 K, with the film strained to the substrate. Indices are on the axes of each space group's standard setting. Each crystal was relaxed beforehand in r²SCAN+rVV10 in VASP. The learned potential PET-MAD ranked its faces and endings, and with D3 chose the arrangement, and but for magnetic metals and some other magnets set the film's thinning and inner displacements and each slab's far face, which DFT holds as they are. r²SCAN+rVV10 in our DFT code (PAW, 480 eV, dipole correction) relaxed up to 6 Å on each side of the interface, and the same atoms of each slab alone, for up to three pairs of endings. The values are those of the pair with the highest work of separation less the cost of its two cuts, which is the potential's less what the bare slabs gain in DFT. Band edges are those of the unstrained bulk crystals in HSE06, plus any spin–orbit shift from r²SCAN in VASP, lined up by the atoms' potentials in each slab's middle, and followed to the interface along any field there.", "check_against_measurements": {"summary": "The valence offsets were compared with published measurements on 103 pairs, whatever face was measured, and the conduction offsets on 40, many of them derived from measured gaps. They were 0.91 and 0.93 eV off (root mean square). Half of the valence offsets were within 0.38 eV, but 19 missed by over 1 eV, and the worst by 3.9 eV. Sorted afterwards, those with a face that is said to be made neutral by a partly filled plane, or with a warning of a field, did no better than predicting no change, and those with a gap of over 6 eV were about 1.2 eV off. The work and the dipole are unchecked. About a fifth of the library was added after this comparison: most of its magnets, ordered alloys and semimetals, every crystal of over 24 atoms, and those with Pr, Nd or a noble gas.", "properties": {"valence offset": {"bar": "missed, with a mean error in a change of 0.92 eV, against a bar of 0.35 and 1.76 for predicting no change", "least_change_taken_as_resolved": "0.95 eV"}, "conduction offset": {"bar": "missed, with a mean error in a change of 0.70 eV, against a bar of 0.35 and 1.42 for predicting no change", "least_change_taken_as_resolved": "0.95 eV"}}}, "known_limit": "Our DFT code often warns that a k-mesh, which is shifted off Γ, lacks the crystal's symmetry. For 107 bulk crystals with that warning, the HSE06 gaps were within 0.1 eV of VASP's. Its effect on the slabs is untested.", "warnings": ["Nothing tests how far the two crystals would react in time, or whether this interface could be grown. Other faces, endings or oxygen contents can give very different values."], "caution": "Some of these results are doubtful; see the notes after them.", "substrate": {"formula": "HfO2", "space_group": "P2_1/c", "lattice_lengths_A": [5.093, 5.17, 5.267], "face": "(11-1)", "cells_in_the_ending": 1, "outer_planes_before_relaxing": "O, O₂ at 0.5 Å, Hf₂O at 1.0 Å, Hf₂O at 1.4 Å", "on_the_relaxed_bare_face": "each element's outermost atom lies at a depth of 0.0 Å for O and 0.9 Å for Hf", "hse06_gap_eV": 5.67, "r2scan_rvv10_gap_without_spin_orbit_coupling_eV": 4.57, "spin_orbit_coupling_included": true, "bare_ionisation_energy_eV": 7.94, "bare_electron_affinity_eV": 2.28}, "film": {"formula": "CdTe", "space_group": "F-43m", "lattice_lengths_A": [6.527, 6.527, 6.527], "face": "(100)", "cells_in_the_ending": 2, "outer_planes_before_relaxing": "Cd, Te₂ at 1.6 Å", "on_the_relaxed_bare_face": "each element's outermost atom lies at a depth of 0.0 Å for Te and 0.0 Å for Cd", "note": "The lattice lengths are the unstrained crystal's, and the bare levels the strained film's.", "hse06_gap_eV": 1.29, "r2scan_rvv10_gap_without_spin_orbit_coupling_eV": 1.17, "spin_orbit_coupling_included": true, "bare_ionisation_energy_eV": 5.33, "bare_electron_affinity_eV": 4.04}, "fit": "4 cells of CdTe(100) on 2 of HfO₂(11-1), with [010] along [101], in 87.2 Å² and 200 atoms; the film is strained by +3.0% and −0.6% in the plane and −1.6% along its normal", "values": {"valence_offset_eV": 3.11, "conduction_offset_eV": -1.26, "work_of_separation_J_per_m2": 0.47, "shortest_distance_across_A": 2.33, "interface_dipole_eV": 0.5, "alignment": "straddling (type I), with the lower conduction edge in CdTe and the higher valence edge in CdTe"}, "standard_errors": {}, "definitions": {"valence_offset_eV": "The film's valence edge less the substrate's.", "conduction_offset_eV": "The film's conduction edge less the substrate's.", "work_of_separation_J_per_m2": "The energy to part the interface into two relaxed slabs, with the film still strained.", "shortest_distance_across_A": "The shortest distance between an atom of the substrate and one of the film.", "interface_dipole_eV": "How far joining raises the film's levels against the substrate's, from where a common vacuum level puts them."}, "search": ["the learned potential PET-MAD, with D3's dispersion, relaxed 32 placings of 2 pairs of endings, and has a work of separation of 0.45 J/m² for this one", "HfO₂ ends, before relaxing and in one cell of its face, in O, O₂ at 0.5 Å, Hf₂O at 1.0 Å, Hf₂O at 1.4 Å", "CdTe(100) is made neutral by a partly filled outer plane, and ends, before relaxing and in 2 cells of its face, in Cd, Te₂ at 1.6 Å"], "other_endings": ["in the same DFT with CdTe ending in Te, Cd₂ at 1.6 Å, which ranks 0.29 J/m² behind: valence offset +2.23 eV, conduction offset −2.14 eV, dipole +0.54 eV and work of separation 0.43 J/m², with a bare ionisation energy of 6.25 eV for CdTe and Cd–O nearest across (its joined cell's furthest atom, of Cd, moved 2.05 Å; less sure, for a rearranged joined cell)"], "bonding": "shortest distance across 2.33 Å (Cd–O, the film's atom first); contacts within 1.17 times their covalent radii and 0.7 Å of both atoms' shortest: Cd–O 3.4 per nm² at 2.33–2.44 Å, Te–Hf 2.3 per nm² at 3.27–3.51 Å", "structure": {"cell_A": [[6.701, 0.0, 0.0], [-0.268, 13.012, 0.0], [0.0, 0.0, 53.76]], "symbols": "O O O Hf O Hf Hf O Hf O O O O O O Hf O Hf Hf O Hf O O O O O O Hf O Hf Hf O Hf O O O O O O Hf O Hf Hf O Hf O O O O O O Hf O Hf Hf O Hf O O O O O O Hf O Hf Hf O Hf O O O O O O Hf O Hf Hf O Hf O O O O O O Hf O Hf Hf O Hf O O O O O O Hf O Hf Hf O Hf O O O O O O Hf O Hf Hf O Hf O O O O O O Hf O Hf Hf O Hf O O O O O O Hf O Hf Hf O Hf O O O Cd Te Te Cd Cd Te Te Cd Cd Te Te Cd Cd Te Te Cd Cd Te Te Cd Cd Te Te Cd Cd Te Te Cd Cd Te Te Cd Cd Te Te Cd Cd Te Te Cd Cd Te Te Cd Cd Te Te Cd Cd Te Te Cd Cd Te Te Cd", "substrate_atoms": 144, "positions_from_the_learned_potential_A": [[4.36, 2.14, 6.9], [1.39, 1.3, 7.34], [6.09, 4.48, 7.44], [6.1, 2.25, 7.79], [5.95, 0.16, 7.85], [4.46, 5.87, 8.07], [1.16, 5.16, 8.35], [3.08, 4.29, 8.01], [2.99, 2.24, 8.33], [3.2, 0.11, 8.85], [1.01, 3.19, 9.06], [4.91, 2.4, 9.39], [4.22, 6.13, 10.03], [1.46, 5.44, 10.41], [2.74, 2.02, 10.63], [6.17, 6.36, 10.95], [5.99, 4.32, 11.11], [1.23, 3.39, 11.19], [4.69, 2.76, 11.38], [6.63, 1.84, 11.5], [2.94, 6.34, 11.66], [3.19, 4.17, 11.96], [4.45, 0.74, 12.17], [4.88, 6.46, 12.54], [1.02, 3.81, 13.21], [4.93, 3.02, 13.58], [2.71, 6.12, 13.79], [2.96, 3.93, 14.1], [2.76, 1.91, 14.24], [4.7, 1.02, 14.36], [1.47, 0.35, 14.53], [-0.08, 5.97, 14.65], [6.43, 3.94, 14.79], [-0.03, 1.76, 15.1], [4.45, 4.85, 15.3], [1.66, 4.06, 15.68], [4.5, 1.42, 16.34], [1.71, 0.63, 16.72], [6.19, 3.72, 16.92], [6.44, 1.54, 17.23], [2.76, 6.02, 17.37], [4.7, 5.13, 17.49], [1.47, 4.46, 17.66], [3.4, 3.57, 17.78], [3.21, 1.55, 17.92], [-0.03, 5.87, 18.23], [1.23, 2.46, 18.44], [5.15, 1.66, 18.81], [4.5, 5.53, 19.48], [1.7, 4.74, 19.87], [2.97, 1.31, 20.06], [6.43, 5.65, 20.36], [6.23, 3.64, 20.56], [1.48, 2.72, 20.6], [4.93, 2.07, 20.81], [0.16, 1.16, 20.88], [3.22, 5.63, 21.07], [3.43, 3.46, 21.38], [4.69, 0.04, 21.63], [5.15, 5.87, 21.99], [1.27, 3.01, 22.6], [5.13, 2.25, 22.95], [2.96, 5.34, 23.16], [3.17, 3.21, 23.63], [3.09, 1.18, 24.05], [5.0, 0.28, 23.71], [4.94, 6.1, 23.98], [0.22, 5.29, 24.05], [0.0, 3.21, 24.11], [0.12, 1.03, 24.5], [4.77, 4.12, 24.61], [1.76, 3.42, 25.08], [0.87, 8.64, 6.9], [4.61, 7.81, 7.34], [2.6, 10.99, 7.44], [2.61, 8.76, 7.79], [2.46, 6.66, 7.85], [0.97, 12.38, 8.07], [4.37, 11.67, 8.35], [6.29, 10.79, 8.01], [6.2, 8.75, 8.33], [6.42, 6.61, 8.85], [4.22, 9.7, 9.06], [1.43, 8.91, 9.39], [0.74, 12.64, 10.03], [4.67, 11.94, 10.41], [5.95, 8.53, 10.63], [2.68, 12.87, 10.95], [2.51, 10.83, 11.11], [4.45, 9.9, 11.19], [1.2, 9.27, 11.38], [3.14, 8.35, 11.5], [6.16, 12.84, 11.66], [6.41, 10.67, 11.96], [0.97, 7.25, 12.17], [1.39, 12.96, 12.54], [4.24, 10.32, 13.21], [1.45, 9.53, 13.58], [5.93, 12.62, 13.79], [6.17, 10.44, 14.1], [5.98, 8.41, 14.24], [1.21, 7.53, 14.36], [4.68, 6.86, 14.53], [3.14, 12.47, 14.65], [2.94, 10.45, 14.79], [3.19, 8.26, 15.1], [0.97, 11.36, 15.3], [4.88, 10.57, 15.68], [1.02, 7.92, 16.34], [4.93, 7.13, 16.72], [2.71, 10.23, 16.92], [2.96, 8.04, 17.23], [5.98, 12.52, 17.37], [1.21, 11.63, 17.49], [4.68, 10.96, 17.66], [-0.08, 10.08, 17.78], [6.43, 8.05, 17.92], [3.19, 12.37, 18.23], [4.45, 8.96, 18.44], [1.66, 8.17, 18.81], [1.02, 12.03, 19.48], [4.91, 11.24, 19.87], [6.19, 7.82, 20.07], [2.95, 12.15, 20.36], [2.75, 10.14, 20.56], [4.69, 9.22, 20.65], [1.46, 8.59, 20.81], [3.38, 7.67, 20.9], [6.42, 12.15, 21.06], [-0.06, 9.96, 21.39], [1.23, 6.57, 21.61], [1.66, 12.38, 21.99], [4.48, 9.53, 22.69], [1.69, 8.83, 23.0], [6.17, 11.87, 23.16], [6.43, 9.7, 23.57], [6.34, 7.68, 24.0], [1.53, 6.82, 23.65], [1.43, 12.64, 23.94], [3.41, 11.77, 24.17], [3.31, 9.68, 24.35], [3.36, 7.46, 24.5], [1.22, 10.71, 24.69], [5.15, 9.83, 25.17], [0.71, 7.38, 46.86], [5.55, 5.52, 46.84], [2.7, 2.73, 46.83], [4.19, 0.87, 45.22], [0.77, 4.12, 45.2], [2.41, 5.76, 43.55], [5.84, 2.48, 43.55], [0.84, 0.87, 41.98], [4.13, 4.12, 41.98], [5.77, 5.75, 40.35], [2.48, 2.5, 40.35], [4.06, 7.37, 38.77], [0.78, 4.12, 38.77], [2.42, 5.75, 37.14], [5.84, 2.5, 37.14], [0.84, 0.87, 35.56], [4.13, 4.12, 35.56], [5.77, 5.75, 33.92], [2.48, 2.5, 33.92], [4.06, 7.37, 32.34], [0.78, 4.12, 32.34], [2.41, 5.77, 30.69], [5.87, 2.5, 30.79], [0.65, 7.38, 29.11], [4.2, 4.13, 29.18], [5.8, 5.73, 27.41], [2.89, 2.03, 27.84], [1.17, 3.98, 27.24], [0.84, 0.87, 46.86], [5.42, 12.03, 46.84], [2.57, 9.24, 46.83], [4.05, 7.38, 45.22], [0.64, 10.63, 45.2], [2.27, 12.27, 43.55], [5.71, 8.99, 43.55], [0.71, 7.37, 41.98], [3.99, 10.63, 41.98], [5.63, 12.25, 40.35], [2.35, 9.0, 40.35], [4.19, 0.87, 38.77], [0.64, 10.63, 38.77], [2.28, 12.25, 37.14], [5.7, 9.0, 37.14], [0.71, 7.37, 35.56], [3.99, 10.63, 35.56], [5.63, 12.25, 33.92], [2.35, 9.0, 33.92], [4.19, 0.87, 32.34], [0.64, 10.63, 32.34], [2.27, 12.22, 30.79], [5.64, 9.06, 30.66], [0.79, 0.78, 29.21], [3.9, 10.71, 29.02], [5.35, 12.59, 27.48], [2.33, 8.98, 27.41], [0.05, 10.4, 26.77]], "relaxed_positions_A": [[4.36, 2.14, 6.9], [1.39, 1.3, 7.34], [6.09, 4.48, 7.44], [6.1, 2.25, 7.79], [5.95, 0.16, 7.85], [4.46, 5.87, 8.07], [1.16, 5.16, 8.35], [3.08, 4.29, 8.01], [2.99, 2.24, 8.33], [3.2, 0.11, 8.85], [1.01, 3.19, 9.06], [4.91, 2.4, 9.39], [4.22, 6.13, 10.03], [1.46, 5.44, 10.41], [2.74, 2.02, 10.63], [6.17, 6.36, 10.95], [5.99, 4.32, 11.11], [1.23, 3.39, 11.19], [4.69, 2.76, 11.38], [6.63, 1.84, 11.5], [2.94, 6.34, 11.66], [3.19, 4.17, 11.96], [4.45, 0.74, 12.17], [4.88, 6.46, 12.54], [1.02, 3.81, 13.21], [4.93, 3.02, 13.58], [2.71, 6.12, 13.79], [2.96, 3.93, 14.1], [2.76, 1.91, 14.24], [4.7, 1.02, 14.36], [1.47, 0.35, 14.53], [-0.08, 5.97, 14.65], [6.43, 3.94, 14.79], [-0.03, 1.76, 15.1], [4.45, 4.85, 15.3], [1.66, 4.06, 15.68], [4.5, 1.42, 16.34], [1.71, 0.63, 16.72], [6.19, 3.72, 16.92], [6.44, 1.54, 17.23], [2.76, 6.02, 17.37], [4.7, 5.13, 17.49], [1.47, 4.46, 17.66], [3.4, 3.57, 17.78], [3.21, 1.55, 17.92], [-0.03, 5.87, 18.23], [1.23, 2.46, 18.44], [5.15, 1.66, 18.81], [4.5, 5.53, 19.48], [1.7, 4.75, 19.86], [2.97, 1.31, 20.06], [6.43, 5.65, 20.37], [6.22, 3.63, 20.51], [1.48, 2.72, 20.61], [4.93, 2.08, 20.82], [0.17, 1.16, 20.89], [3.22, 5.63, 21.07], [3.43, 3.46, 21.37], [4.7, 0.03, 21.63], [5.16, 5.85, 21.98], [1.25, 3.09, 22.58], [5.14, 2.26, 22.93], [2.96, 5.36, 23.15], [3.17, 3.24, 23.63], [3.08, 1.2, 23.95], [5.0, 0.29, 23.72], [4.94, 6.12, 23.98], [0.22, 5.31, 24.06], [0.0, 3.23, 24.12], [0.14, 1.06, 24.47], [4.77, 4.13, 24.6], [1.77, 3.43, 25.06], [0.87, 8.64, 6.9], [4.61, 7.81, 7.34], [2.6, 10.99, 7.44], [2.61, 8.76, 7.79], [2.46, 6.66, 7.85], [0.97, 12.38, 8.07], [4.37, 11.67, 8.35], [6.29, 10.79, 8.01], [6.2, 8.75, 8.33], [6.42, 6.61, 8.85], [4.22, 9.7, 9.06], [1.43, 8.91, 9.39], [0.74, 12.64, 10.03], [4.67, 11.94, 10.41], [5.95, 8.53, 10.63], [2.68, 12.87, 10.95], [2.51, 10.83, 11.11], [4.45, 9.9, 11.19], [1.2, 9.27, 11.38], [3.14, 8.35, 11.5], [6.16, 12.84, 11.66], [6.41, 10.67, 11.96], [0.97, 7.25, 12.17], [1.39, 12.96, 12.54], [4.24, 10.32, 13.21], [1.45, 9.53, 13.58], [5.93, 12.62, 13.79], [6.17, 10.44, 14.1], [5.98, 8.41, 14.24], [1.21, 7.53, 14.36], [4.68, 6.86, 14.53], [3.14, 12.47, 14.65], [2.94, 10.45, 14.79], [3.19, 8.26, 15.1], [0.97, 11.36, 15.3], [4.88, 10.57, 15.68], [1.02, 7.92, 16.34], [4.93, 7.13, 16.72], [2.71, 10.23, 16.92], [2.96, 8.04, 17.23], [5.98, 12.52, 17.37], [1.21, 11.63, 17.49], [4.68, 10.96, 17.66], [-0.08, 10.08, 17.78], [6.43, 8.05, 17.92], [3.19, 12.37, 18.23], [4.45, 8.96, 18.44], [1.66, 8.17, 18.81], [1.02, 12.03, 19.48], [4.92, 11.25, 19.86], [6.19, 7.83, 20.07], [2.95, 12.15, 20.37], [2.75, 10.14, 20.52], [4.68, 9.23, 20.66], [1.46, 8.6, 20.82], [3.39, 7.67, 20.91], [6.42, 12.16, 21.06], [-0.06, 9.97, 21.38], [1.24, 6.57, 21.6], [1.67, 12.35, 21.98], [4.47, 9.59, 22.67], [1.7, 8.84, 22.98], [6.17, 11.89, 23.16], [6.43, 9.72, 23.57], [6.32, 7.7, 23.92], [1.53, 6.83, 23.65], [1.44, 12.65, 23.94], [3.41, 11.8, 24.17], [3.3, 9.7, 24.34], [3.37, 7.49, 24.47], [1.23, 10.72, 24.68], [5.15, 9.83, 25.15], [0.73, 7.41, 46.87], [5.57, 5.56, 46.84], [2.72, 2.77, 46.84], [4.21, 0.9, 45.22], [0.79, 4.16, 45.2], [2.43, 5.79, 43.56], [5.86, 2.51, 43.56], [0.86, 0.9, 41.99], [4.15, 4.15, 41.99], [5.79, 5.78, 40.35], [2.5, 2.53, 40.35], [4.08, 7.41, 38.77], [0.8, 4.15, 38.77], [2.44, 5.78, 37.14], [5.86, 2.53, 37.14], [0.86, 0.9, 35.56], [4.15, 4.15, 35.56], [5.79, 5.78, 33.93], [2.5, 2.53, 33.93], [4.08, 7.41, 32.35], [0.8, 4.15, 32.35], [2.43, 5.8, 30.69], [5.9, 2.53, 30.78], [0.66, 7.41, 29.15], [4.23, 4.18, 29.2], [5.78, 5.82, 27.38], [2.92, 2.13, 27.8], [1.18, 4.08, 27.21], [0.86, 0.91, 46.87], [5.44, 12.06, 46.84], [2.59, 9.27, 46.84], [4.07, 7.41, 45.22], [0.66, 10.66, 45.2], [2.29, 12.3, 43.56], [5.73, 9.02, 43.56], [0.73, 7.41, 41.99], [4.01, 10.66, 41.99], [5.65, 12.29, 40.35], [2.37, 9.03, 40.35], [4.21, 0.9, 38.77], [0.66, 10.66, 38.77], [2.3, 12.29, 37.14], [5.72, 9.03, 37.14], [0.73, 7.41, 35.56], [4.01, 10.66, 35.56], [5.65, 12.29, 33.93], [2.37, 9.03, 33.93], [4.21, 0.9, 32.35], [0.66, 10.66, 32.35], [2.28, 12.25, 30.76], [5.65, 9.1, 30.65], [0.82, 0.83, 29.18], [3.91, 10.75, 29.01], [5.37, 12.62, 27.42], [2.35, 8.96, 27.38], [0.07, 10.4, 26.81]], "largest_force_eV_per_A": 0.052}, "notes_on_the_results": {"warnings": ["CdTe's bare levels, and so the dipole, are those of its partly filled plane, and may be far from a real surface's. So may the line-up, where the crystals hardly bond.", "The joined cell has rearranged, moving an atom of Cd in CdTe by 1.4 Å, and another search could end elsewhere.", "Alone, the slab of CdTe has rearranged, moving an atom of Cd by 1.5 Å, much as in the joined cell. Its bare levels are that slab's, and the work is measured against it."]}, "run_times": ["structure search with the learned potential PET-MAD and D3 (200 atoms): 453 s on 16 vCPUs (AMD EPYC).", "r²SCAN+rVV10 potentials and edges of a bulk crystal in our DFT code, 2 runs (2 to 12 atoms): 4 to 13 s each on 16 vCPUs (AMD EPYC).", "HSE06 band edges of a bulk crystal in our DFT code, 2 runs (2 to 12 atoms): 9 s each on 16 vCPUs (AMD EPYC).", "r²SCAN+rVV10 relaxation of a slab in our DFT code, 5 runs (56 to 200 atoms): 102 to 3,410 s each on 16 vCPUs (AMD EPYC, Intel Xeon).", "r²SCAN+rVV10 single point of a slab in our DFT code, 5 runs (56 to 200 atoms): 68 to 543 s each on 16 vCPUs (AMD EPYC)."]}